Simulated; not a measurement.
{"series": "The ideal strength of diamond-cubic crystals in uniaxial strain normal to (1 0 0)", "what_changes": "the crystal", "about": "These values are gathered from the members' own records, and the series may have further members that aren't given here. A pair of members is compared in the methods that have both. The methods disagree on it if two put it in opposite orders, each by more than any stated margin, and it's otherwise too close to tell if one is within that margin. Signs are counted likewise. A percentage is null where the mean size is within the margin. Agreement between methods doesn't show that they're right.", "quantities": [{"quantity": "the peak stress, in GPa", "methods_and_checks": ["The ideal strength is the first peak of the true stress against the engineering strain, along a path that keeps the cell's periodicity and the symmetry that the load leaves. It is an upper bound for a crystal with no defects, and real ones usually fail far below it. Each functional followed its own path in VASP 6.6.1 (a patched build), but any value of HSE06's is an estimate from a single point. Values of this sort haven't been checked against measurements."], "members": [{"member": "diamond-cubic C", "note": "In r²SCAN the path becomes unstable at about 31.7% strain and 222.6 GPa, which is 95% of its highest stress, by a long elastic wave that runs along about (1, 0, 0) in x, y and z and moves the atoms along (0, 0, 1). Beyond that the crystal would leave this path. It may fail there, or turn into a less symmetric form that carries more, which wasn't followed.", "r2SCAN": 235.1, "PBEsol": 228.0, "RPBE": 214.6, "HSE06": 254.3}, {"member": "diamond-cubic Si", "note": "HSE06's estimate is rough, since on its coarser k-mesh the same estimate of r²SCAN's own stress is 7% off.", "r2SCAN": 30.0, "PBEsol": 27.1, "RPBE": 25.6, "HSE06": 31.0}, {"member": "diamond-cubic Ge", "note": "HSE06's estimate is rough, since on its coarser k-mesh the same estimate of r²SCAN's own stress is 7% off.", "r2SCAN": 18.3, "PBEsol": 16.5, "RPBE": 13.8, "HSE06": 18.3}], "agreement": {"margin": 0.2, "all methods": {"on_each_member's_sign": {"agree": 3, "disagree": 0}, "on_each_pair's_order": {"agree": 3, "disagree": 0}}, "PBEsol against r2SCAN": {"on_each_member's_sign": {"agree": 3, "disagree": 0}, "on_each_pair's_order": {"agree": 3, "disagree": 0}, "mean_difference": -3.93, "mean_absolute_difference_as_percent_of_the_mean_size": 4.2, "mean_absolute_difference_in_changes_between_members_as_percent_of_their_mean_size": 2.4}, "RPBE against r2SCAN": {"on_each_member's_sign": {"agree": 3, "disagree": 0}, "on_each_pair's_order": {"agree": 3, "disagree": 0}, "mean_difference": -9.8, "mean_absolute_difference_as_percent_of_the_mean_size": 10.4, "mean_absolute_difference_in_changes_between_members_as_percent_of_their_mean_size": 7.4}, "HSE06 against r2SCAN": {"on_each_member's_sign": {"agree": 3, "disagree": 0}, "on_each_pair's_order": {"agree": 3, "disagree": 0}, "mean_difference": 6.73, "mean_absolute_difference_as_percent_of_the_mean_size": 7.1, "mean_absolute_difference_in_changes_between_members_as_percent_of_their_mean_size": 8.9}}}, {"quantity": "the strain at the peak, in per cent", "methods_and_checks": ["The ideal strength is the first peak of the true stress against the engineering strain, along a path that keeps the cell's periodicity and the symmetry that the load leaves. It is an upper bound for a crystal with no defects, and real ones usually fail far below it. Each functional followed its own path in VASP 6.6.1 (a patched build), but any value of HSE06's is an estimate from a single point. Values of this sort haven't been checked against measurements."], "members": [{"member": "diamond-cubic C", "note": "In r²SCAN the path becomes unstable at about 31.7% strain and 222.6 GPa, which is 95% of its highest stress, by a long elastic wave that runs along about (1, 0, 0) in x, y and z and moves the atoms along (0, 0, 1). Beyond that the crystal would leave this path. It may fail there, or turn into a less symmetric form that carries more, which wasn't followed.", "r2SCAN": 39.0, "PBEsol": 39.0, "RPBE": 39.0}, {"member": "diamond-cubic Si", "note": "HSE06's estimate is rough, since on its coarser k-mesh the same estimate of r²SCAN's own stress is 7% off.", "r2SCAN": 30.0, "PBEsol": 30.0, "RPBE": 30.0}, {"member": "diamond-cubic Ge", "note": "HSE06's estimate is rough, since on its coarser k-mesh the same estimate of r²SCAN's own stress is 7% off.", "r2SCAN": 30.0, "PBEsol": 30.0, "RPBE": 33.0}], "agreement": {"margin": 2.0, "all methods": {"on_each_member's_sign": {"agree": 3, "disagree": 0}, "on_each_pair's_order": {"agree": 2, "disagree": 0, "too_close_to_tell": 1}}, "PBEsol against r2SCAN": {"on_each_member's_sign": {"agree": 3, "disagree": 0}, "on_each_pair's_order": {"agree": 2, "disagree": 0, "too_close_to_tell": 1}, "mean_difference": 0.0, "mean_absolute_difference_as_percent_of_the_mean_size": 0.0, "mean_absolute_difference_in_changes_between_members_as_percent_of_their_mean_size": 0.0}, "RPBE against r2SCAN": {"on_each_member's_sign": {"agree": 3, "disagree": 0}, "on_each_pair's_order": {"agree": 2, "disagree": 0, "too_close_to_tell": 1}, "mean_difference": 1.0, "mean_absolute_difference_as_percent_of_the_mean_size": 3.0, "mean_absolute_difference_in_changes_between_members_as_percent_of_their_mean_size": 33.3}}}]}